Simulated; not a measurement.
{"formula": "Mg4B6O12Se", "space_group": "I-43m", "property": "infrared spectrum", "method": {"name": "r²SCAN, from the harmonic vibrations at Γ and the Born charges", "program": "dft", "known_error": "In our tests of r²SCAN on 200 measured infrared and Raman lines of 41 crystals, half of the frequencies were within 1.6% and nine in ten within 7%, soft ones worst, but no intensity was compared with a measurement."}, "notes": ["By symmetry, the optical modes are 3A1 + 5E, seen in Raman spectra alone; 10T2, seen in both Raman and infrared spectra; and 2A2 + 7T1, seen in neither.", "Only a few kinds of bond are examined in naming a mode's motion, so it may also stretch others.", "The lines are at their harmonic, transverse frequencies. Stability away from Γ wasn't calculated. Intensities are areas, averaged over directions and for a mole of the formula as it's written. A relative one has the largest as 100, and is null where symmetry forbids the line. Only the main shares of the kinetic energy are given.", "The remaining notes are on the crystal's structure and ground state.", "The gap in r²SCAN is typically 20 to 30% too narrow, by our tests."], "values": {"infrared_active_lines": 10, "strongest_line_cm-1": 870, "its_intensity_km_per_mol": 13427, "total_intensity_km_per_mol": 21048, "highest_polar_longitudinal_frequency_cm-1": 1145, "lines": [{"frequency_cm-1": 135, "symmetry": "T2", "relative_intensity": 2, "raman_active": true, "kinetic_energy": "Se 47%, O 27%, Mg 23%"}, {"frequency_cm-1": 136, "symmetry": "T1", "relative_intensity": null, "raman_active": false, "kinetic_energy": "O 55%, Mg 38%"}, {"frequency_cm-1": 172, "symmetry": "T2", "relative_intensity": 4, "raman_active": true, "kinetic_energy": "O 66%, Se 21%"}, {"frequency_cm-1": 279, "symmetry": "A1", "relative_intensity": null, "raman_active": true, "kinetic_energy": "Mg 60%, O 40%"}, {"frequency_cm-1": 305, "symmetry": "E", "relative_intensity": null, "raman_active": true, "kinetic_energy": "Mg 94%"}, {"frequency_cm-1": 318, "symmetry": "T2", "relative_intensity": 0, "raman_active": true, "kinetic_energy": "Mg 66%, O 21%"}, {"frequency_cm-1": 329, "symmetry": "T1", "relative_intensity": null, "raman_active": false, "kinetic_energy": "O 67%, Mg 27%"}, {"frequency_cm-1": 332, "symmetry": "T2", "relative_intensity": 8, "raman_active": true, "kinetic_energy": "O 50%, Mg 42%"}, {"frequency_cm-1": 405, "symmetry": "A1", "relative_intensity": null, "raman_active": true, "kinetic_energy": "O 65%, Mg 35%"}, {"frequency_cm-1": 405, "symmetry": "E", "relative_intensity": null, "raman_active": true, "kinetic_energy": "O 90%"}, {"frequency_cm-1": 423, "symmetry": "A2", "relative_intensity": null, "raman_active": false, "kinetic_energy": "O 57%, B 43%"}, {"frequency_cm-1": 482, "symmetry": "T2", "relative_intensity": 3, "raman_active": true, "kinetic_energy": "O 66%, Mg 26%"}, {"frequency_cm-1": 490, "symmetry": "T1", "relative_intensity": null, "raman_active": false, "kinetic_energy": "O 55%, Mg 28%, B 17%"}, {"frequency_cm-1": 627, "symmetry": "T2", "relative_intensity": 5, "raman_active": true, "kinetic_energy": "O 73%, B 20%"}, {"frequency_cm-1": 675, "symmetry": "A1", "relative_intensity": null, "raman_active": true, "kinetic_energy": "O 95%"}, {"frequency_cm-1": 681, "symmetry": "T1", "relative_intensity": null, "raman_active": false, "kinetic_energy": "O 52%, B 43%"}, {"frequency_cm-1": 710, "symmetry": "T2", "relative_intensity": 19, "raman_active": true, "kinetic_energy": "O 69%, B 28%"}, {"frequency_cm-1": 713, "symmetry": "E", "relative_intensity": null, "raman_active": true, "kinetic_energy": "O 92%"}, {"frequency_cm-1": 799, "symmetry": "T1", "relative_intensity": null, "raman_active": false, "kinetic_energy": "O 65%, B 35%"}, {"frequency_cm-1": 823, "symmetry": "E", "relative_intensity": null, "raman_active": true, "kinetic_energy": "O 53%, B 47%"}, {"frequency_cm-1": 841, "symmetry": "A2", "relative_intensity": null, "raman_active": false, "kinetic_energy": "B 57%, O 43%", "motion": "stretches B–O"}, {"frequency_cm-1": 870, "symmetry": "T2", "relative_intensity": 100, "raman_active": true, "kinetic_energy": "O 53%, B 47%", "motion": "stretches B–O"}, {"frequency_cm-1": 892, "symmetry": "T1", "relative_intensity": null, "raman_active": false, "kinetic_energy": "O 56%, B 44%", "motion": "stretches B–O"}, {"frequency_cm-1": 1010, "symmetry": "T2", "relative_intensity": 3, "raman_active": true, "kinetic_energy": "B 85%", "motion": "stretches B–O"}, {"frequency_cm-1": 1054, "symmetry": "T2", "relative_intensity": 13, "raman_active": true, "kinetic_energy": "B 83%, O 17%", "motion": "stretches B–O"}, {"frequency_cm-1": 1092, "symmetry": "E", "relative_intensity": null, "raman_active": true, "kinetic_energy": "O 58%, B 42%", "motion": "stretches B–O"}, {"frequency_cm-1": 1100, "symmetry": "T1", "relative_intensity": null, "raman_active": false, "kinetic_energy": "O 51%, B 47%", "motion": "stretches B–O"}]}, "structure": {"cell": {"a": 7.729}, "sites": [["Mg", "8c", 0.1868, 0.1868, 0.1868], ["B", "12d", 0.25, 0.5, 0], ["O", "24g", 0.1461, 0.1461, 0.4339], ["Se", "2a", 0, 0, 0]], "relaxed_in": "r²SCAN", "starting_structure": "a guess, made by putting other elements into another crystal's structure, and relaxing or resizing it with learned potentials"}, "ground_state": {"method": "r²SCAN", "program": "dft", "energy_above_hull_meV_per_atom": 0, "magnetic_order": "none"}, "notes_on_the_results": {"notes": ["The Born charges, as means over directions and each element's atoms, are 2.00 for Mg, 2.58 for B, −1.84 for O and −1.37 for Se. A line's dipole needn't follow from the mean Born charges, since their principal values run from −2.68 to −1.28 for O. A flat surface's strongest phonon polariton, at which the permittivity is −1, lies at 1104 cm⁻¹, and most of its motion is that of lines of higher frequency than the one at 870 cm⁻¹."]}, "run_times": {"this_property": ["r²SCAN DFPT Γ-point phonons, permittivity and Born charges with their ground state (23 atoms, 4×4×4 k-mesh, further k-points of its own for the field's response): 31 s on 16 vCPUs (AMD EPYC)."]}}